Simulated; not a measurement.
{"material": "Pnma BaCO₃(100) on P-3m1 CaZn₂P₂(0001)", "family": "junctions of semiconductors and insulators", "design": {"substrate": "CaZn2P2", "film": "BaCO3", "fit": 1}, "method": "One abrupt interface between two stoichiometric slabs in vacuum, at 0 K, with the film strained to the substrate. Indices are on the axes of each space group's standard setting. Each crystal was relaxed beforehand in r²SCAN+rVV10 in VASP. The learned potential PET-MAD ranked its faces and endings, and with D3 chose the arrangement, and but for magnetic metals and some other magnets set the film's thinning and inner displacements and each slab's far face, which DFT holds as they are. r²SCAN+rVV10 in our DFT code (PAW, 480 eV, dipole correction) relaxed up to 6 Å on each side of the interface, and the same atoms of each slab alone, for up to three pairs of endings. The values are those of the pair with the highest work of separation less the cost of its two cuts, which is the potential's less what the bare slabs gain in DFT. Band edges are those of the unstrained bulk crystals in HSE06, plus any spin–orbit shift from r²SCAN in VASP, lined up by the atoms' potentials in each slab's middle, and followed to the interface along any field there.", "check_against_measurements": {"summary": "The valence offsets were compared with published measurements on 103 pairs, whatever face was measured, and the conduction offsets on 40, many of them derived from measured gaps. They were 0.91 and 0.93 eV off (root mean square). Half of the valence offsets were within 0.38 eV, but 19 missed by over 1 eV, and the worst by 3.9 eV. Sorted afterwards, those with a face that is said to be made neutral by a partly filled plane, or with a warning of a field, did no better than predicting no change, and those with a gap of over 6 eV were about 1.2 eV off. The work and the dipole are unchecked. About a fifth of the library was added after this comparison: most of its magnets, ordered alloys and semimetals, every crystal of over 24 atoms, and those with Pr, Nd or a noble gas.", "properties": {"valence offset": {"bar": "missed, with a mean error in a change of 0.92 eV, against a bar of 0.35 and 1.76 for predicting no change", "least_change_taken_as_resolved": "0.95 eV"}, "conduction offset": {"bar": "missed, with a mean error in a change of 0.70 eV, against a bar of 0.35 and 1.42 for predicting no change", "least_change_taken_as_resolved": "0.95 eV"}}}, "warnings": ["Nothing tests how far the two crystals would react in time, or whether this interface could be grown. Other faces, endings or oxygen contents can give very different values."], "substrate": {"formula": "CaZn2P2", "space_group": "P-3m1", "lattice_lengths_A": [4.004, 4.004, 6.79], "face": "(0001)", "cells_in_the_ending": 1, "outer_planes_before_relaxing": "Zn, P at 0.7 Å, Ca at 2.5 Å", "on_the_relaxed_bare_face": "each element's outermost atom lies at a depth of 0.0 Å for Zn, 0.4 Å for P and 2.3 Å for Ca", "hse06_gap_eV": 1.5, "r2scan_rvv10_gap_without_spin_orbit_coupling_eV": 1.08, "spin_orbit_coupling_included": true, "bare_ionisation_energy_eV": 4.83, "bare_electron_affinity_eV": 3.33}, "film": {"formula": "BaCO3", "space_group": "Pnma", "lattice_lengths_A": [6.271, 5.323, 8.919], "face": "(100)", "cells_in_the_ending": 1, "outer_planes_before_relaxing": "CO₃, Ba₂ at 1.0 Å, CO₃ at 2.1 Å", "on_the_relaxed_bare_face": "each element's outermost atom lies at a depth of 0.0 Å for O, 0.0 Å for C and 0.8 Å for Ba", "note": "The lattice lengths are the unstrained crystal's, and the bare levels the strained film's.", "hse06_gap_eV": 6.26, "r2scan_rvv10_gap_without_spin_orbit_coupling_eV": 4.91, "spin_orbit_coupling_included": true, "bare_ionisation_energy_eV": 6.78, "bare_electron_affinity_eV": 0.51}, "fit": "2 cells of BaCO₃(100) on 7 of CaZn₂P₂(0001), with [01-1] along [5-4-10], in 97.2 Å² and 260 atoms; the film is strained by +2.9% and −0.5% in the plane and −1.5% along its normal", "values": {"valence_offset_eV": -2.97, "conduction_offset_eV": 1.8, "work_of_separation_J_per_m2": 0.54, "shortest_distance_across_A": 2.08, "interface_dipole_eV": -1.02, "alignment": "straddling (type I), with the lower conduction edge in CaZn₂P₂ and the higher valence edge in CaZn₂P₂"}, "standard_errors": {}, "definitions": {"valence_offset_eV": "The film's valence edge less the substrate's.", "conduction_offset_eV": "The film's conduction edge less the substrate's.", "work_of_separation_J_per_m2": "The energy to part the interface into two relaxed slabs, with the film still strained.", "shortest_distance_across_A": "The shortest distance between an atom of the substrate and one of the film.", "interface_dipole_eV": "How far joining raises the film's levels against the substrate's, from where a common vacuum level puts them."}, "search": ["the learned potential PET-MAD, with D3's dispersion, relaxed 32 placings, and has a work of separation of 0.60 J/m² for this one", "CaZn₂P₂ ends, before relaxing and in one cell of its face, in Zn, P at 0.7 Å, Ca at 2.5 Å", "BaCO₃ ends, before relaxing and in one cell of its face, in CO₃, Ba₂ at 1.0 Å, CO₃ at 2.1 Å"], "other_endings": [], "bonding": "shortest distance across 2.08 Å (O–Zn, the film's atom first); contacts within 1.17 times their covalent radii and 0.7 Å of both atoms' shortest: O–Zn 2.1 per nm² at 2.08–2.18 Å, Ba–Zn 3.1 per nm² at 3.45–3.94 Å, Ba–P 2.1 per nm² at 3.52–3.59 Å", "structure": {"cell_A": [[-2.002, 10.402, 0.0], [-8.007, -6.935, 0.0], [0.0, 0.0, 57.6]], "symbols": "Zn P Ca P Zn Zn P Ca P Zn Zn P Ca P Zn Zn P Ca P Zn Zn P Ca P Zn Zn P Ca P Zn Zn P Ca P Zn Zn P Ca P Zn Zn P Ca P Zn Zn P Ca P Zn Zn P Ca P Zn Zn P Ca P Zn Zn P Ca P Zn Zn P Ca P Zn Zn P Ca P Zn Zn P Ca P Zn Zn P Ca P Zn Zn P Ca P Zn Zn P Ca P Zn Zn P Ca P Zn Zn P Ca P Zn Zn P Ca P Zn Zn P Ca P Zn Zn P Ca P Zn Zn P Ca P Zn Zn P Ca P Zn Zn P Ca P Zn Zn P Ca P Zn O O C O Ba Ba O C O O O O C O Ba Ba O C O O C O O O Ba Ba O C O O O O C O Ba Ba O C O O O O C O Ba Ba O C O O C O O O Ba Ba O C O O O O C O Ba Ba O C O O O O C O Ba Ba O C O O C O O O Ba Ba O C O O O O C O Ba Ba O C O O O O C O Ba Ba O C O O C O O O Ba Ba O C O O", "substrate_atoms": 140, "positions_from_the_learned_potential_A": [[-4.01, -2.31, 6.61], [-6.01, -1.16, 6.97], [-6.01, -3.47, 8.88], [-4.0, -2.31, 10.65], [-6.01, -1.16, 11.35], [-4.0, -2.31, 13.15], [-6.01, -1.16, 13.86], [-6.01, -3.47, 15.65], [-4.0, -2.31, 17.43], [-6.01, -1.16, 18.14], [-4.0, -2.31, 19.94], [-6.01, -1.16, 20.65], [-6.01, -3.47, 22.44], [-4.0, -2.31, 24.22], [-6.01, -1.16, 24.93], [-4.0, -2.31, 26.73], [-6.01, -1.16, 27.4], [-6.02, -3.49, 29.18], [-3.99, -2.31, 30.64], [-5.86, -1.14, 31.57], [-6.01, 1.16, 6.61], [-8.01, 2.31, 6.97], [-8.01, -0.0, 8.88], [-6.01, 1.16, 10.65], [-8.01, 2.31, 11.35], [-6.01, 1.16, 13.15], [-8.01, 2.31, 13.86], [-8.01, -0.0, 15.65], [-6.01, 1.16, 17.43], [-8.01, 2.31, 18.14], [-6.01, 1.16, 19.94], [-8.01, 2.31, 20.65], [-8.01, -0.0, 22.44], [-6.01, 1.16, 24.22], [-8.01, 2.31, 24.93], [-6.01, 1.16, 26.73], [-8.01, 2.31, 27.44], [-8.0, -0.05, 29.24], [-5.99, 1.18, 31.06], [-8.03, 2.25, 31.35], [-2.0, 1.16, 6.61], [-4.01, 2.31, 6.97], [-4.0, -0.0, 8.88], [-2.0, 1.16, 10.65], [-4.0, 2.31, 11.35], [-2.0, 1.16, 13.15], [-4.0, 2.31, 13.86], [-4.0, -0.0, 15.65], [-2.0, 1.16, 17.43], [-4.0, 2.31, 18.14], [-2.0, 1.16, 19.94], [-4.0, 2.31, 20.65], [-4.0, -0.0, 22.44], [-2.0, 1.16, 24.22], [-4.0, 2.31, 24.93], [-2.0, 1.16, 26.73], [-4.0, 2.33, 27.44], [-4.0, 0.02, 29.18], [-2.06, 1.13, 31.27], [-4.05, 2.39, 31.44], [-4.01, 4.62, 6.61], [-6.01, 5.78, 6.97], [-6.01, 3.47, 8.88], [-4.0, 4.62, 10.65], [-6.01, 5.78, 11.35], [-4.0, 4.62, 13.15], [-6.01, 5.78, 13.86], [-6.01, 3.47, 15.65], [-4.0, 4.62, 17.43], [-6.01, 5.78, 18.14], [-4.0, 4.62, 19.94], [-6.01, 5.78, 20.65], [-6.01, 3.47, 22.44], [-4.0, 4.62, 24.22], [-6.01, 5.78, 24.93], [-4.0, 4.62, 26.73], [-6.01, 5.77, 27.41], [-6.01, 3.51, 29.24], [-4.05, 4.7, 31.21], [-6.1, 5.94, 31.6], [-8.01, 4.62, 6.61], [-8.01, -4.62, 6.97], [-0.0, -0.0, 8.88], [-8.01, 4.62, 10.65], [-8.01, -4.62, 11.35], [-8.01, 4.62, 13.15], [-8.01, -4.62, 13.86], [0.0, 0.0, 15.65], [-8.01, 4.62, 17.43], [-8.01, -4.62, 18.14], [-8.01, 4.62, 19.94], [-8.01, -4.62, 20.65], [0.0, 0.0, 22.44], [-8.01, 4.62, 24.22], [-8.01, -4.62, 24.93], [-8.01, 4.62, 26.73], [-8.02, -4.63, 27.44], [-0.05, -0.02, 29.25], [-8.02, 4.58, 31.23], [-8.03, -4.66, 31.49], [-8.01, -2.31, 6.61], [-2.0, 5.78, 6.97], [-2.0, 3.47, 8.88], [-8.01, -2.31, 10.65], [-2.0, 5.78, 11.35], [-8.01, -2.31, 13.15], [-2.0, 5.78, 13.86], [-2.0, 3.47, 15.65], [-8.01, -2.31, 17.43], [-2.0, 5.78, 18.14], [-8.01, -2.31, 19.94], [-2.0, 5.78, 20.65], [-2.0, 3.47, 22.44], [-8.01, -2.31, 24.22], [-2.0, 5.78, 24.93], [-8.01, -2.31, 26.73], [-1.99, 5.77, 27.42], [-2.0, 3.51, 29.28], [-7.91, -2.36, 31.08], [-1.92, 5.72, 31.68], [-2.0, 8.09, 6.61], [-2.0, -1.16, 6.97], [-4.0, 6.93, 8.88], [-2.0, 8.09, 10.65], [-2.0, -1.16, 11.35], [-2.0, 8.09, 13.15], [-2.0, -1.16, 13.86], [-4.0, 6.93, 15.65], [-2.0, 8.09, 17.43], [-2.0, -1.16, 18.14], [-2.0, 8.09, 19.94], [-2.0, -1.16, 20.65], [-4.0, 6.93, 22.44], [-2.0, 8.09, 24.22], [-2.0, -1.16, 24.93], [-2.0, 8.09, 26.73], [-2.0, -1.16, 27.4], [-3.96, 6.91, 29.2], [-2.02, 8.06, 30.98], [-2.07, -1.29, 31.63], [-1.41, 1.21, 50.93], [-9.32, 3.95, 50.91], [-8.15, -5.47, 50.97], [-7.73, -4.26, 50.99], [-6.1, 0.47, 49.99], [-7.19, 5.4, 50.16], [-3.71, -0.72, 49.15], [-4.13, -1.95, 49.18], [-5.28, 7.49, 49.22], [-5.4, -2.18, 49.23], [-0.99, 2.46, 47.96], [-6.88, -5.2, 47.96], [-8.15, -5.44, 47.97], [-0.56, 0.27, 47.92], [-7.14, -2.54, 47.08], [-8.14, 2.68, 46.98], [-4.52, -3.22, 46.03], [-4.14, -1.98, 46.0], [-2.88, -1.68, 46.0], [-5.03, -1.03, 46.0], [-8.11, -5.38, 44.95], [-1.37, 1.26, 44.94], [-9.23, 4.08, 44.95], [-7.74, -4.14, 44.92], [-6.13, 0.37, 43.95], [-7.13, 5.57, 43.92], [-3.74, -0.67, 42.94], [-4.11, -1.91, 42.91], [-5.23, 7.55, 42.92], [-5.37, -2.21, 42.92], [-1.03, 2.43, 41.86], [-6.89, -5.15, 41.86], [-8.15, -5.44, 41.87], [-0.52, 0.25, 41.83], [-7.13, -2.52, 40.86], [-8.13, 2.68, 40.83], [-4.52, -3.22, 39.86], [-4.14, -1.98, 39.82], [-2.88, -1.68, 39.83], [-5.03, -1.03, 39.83], [-1.37, 1.26, 38.77], [-9.23, 4.08, 38.77], [-8.11, -5.38, 38.78], [-7.73, -4.15, 38.72], [-6.11, 0.37, 37.8], [-7.13, 5.59, 37.77], [-3.7, -0.69, 36.68], [-4.12, -1.91, 36.69], [-5.27, 7.52, 36.76], [-5.38, -2.16, 36.68], [-8.17, -5.38, 35.59], [-1.03, 2.51, 35.5], [-6.91, -5.12, 35.62], [-0.57, 0.33, 35.6], [-7.21, -2.45, 34.67], [-8.12, 2.73, 34.83], [-4.42, -3.36, 33.65], [-4.09, -2.11, 33.6], [-2.85, -1.75, 33.63], [-5.01, -1.2, 33.55], [-6.42, 2.94, 50.93], [-4.31, 2.21, 50.91], [-5.15, 3.19, 50.97], [-4.72, 4.41, 50.99], [-3.1, 9.14, 49.99], [-2.19, 3.67, 50.16], [-8.72, 1.01, 49.15], [-9.14, -0.21, 49.18], [-8.29, -1.18, 49.22], [-2.39, 6.49, 49.23], [-6.0, 4.19, 47.96], [-3.88, 3.47, 47.96], [-5.14, 3.23, 47.97], [-5.57, 2.0, 47.92], [-4.13, 6.13, 47.08], [-3.13, 0.94, 46.98], [-1.52, 5.45, 46.03], [-9.15, -0.24, 46.0], [-7.89, 0.05, 46.0], [-2.03, 7.64, 46.0], [-5.11, 3.29, 44.95], [-6.37, 3.0, 44.94], [-4.22, 2.35, 44.95], [-4.73, 4.53, 44.92], [-3.12, 9.04, 43.95], [-2.12, 3.84, 43.92], [-8.74, 1.07, 42.94], [-9.12, -0.18, 42.91], [-8.23, -1.12, 42.92], [-2.37, 6.46, 42.92], [-6.03, 4.17, 41.86], [-3.88, 3.52, 41.86], [-5.14, 3.23, 41.87], [-5.52, 1.98, 41.83], [-4.13, 6.15, 40.86], [-3.13, 0.94, 40.83], [-1.52, 5.45, 39.86], [-9.15, -0.24, 39.82], [-7.89, 0.05, 39.83], [-2.03, 7.64, 39.83], [-6.37, 3.0, 38.77], [-4.22, 2.35, 38.77], [-5.11, 3.29, 38.78], [-4.73, 4.52, 38.72], [-3.12, 9.04, 37.8], [-2.12, 3.83, 37.78], [-8.68, 1.03, 36.93], [-9.11, -0.19, 36.86], [-8.26, -1.16, 36.8], [-2.36, 6.49, 36.89], [-5.1, 3.22, 35.61], [-5.93, 4.2, 35.66], [-3.83, 3.44, 35.56], [-5.53, 2.0, 35.58], [-4.06, 6.14, 34.78], [-3.13, 0.89, 34.63], [-1.61, 5.71, 33.71], [-9.15, -0.02, 34.01], [-7.88, 0.16, 34.05], [-1.97, 7.84, 34.28]], "relaxed_positions_A": [[-4.01, -2.31, 6.61], [-6.01, -1.16, 6.97], [-6.01, -3.47, 8.88], [-4.0, -2.31, 10.65], [-6.01, -1.16, 11.35], [-4.0, -2.31, 13.15], [-6.01, -1.16, 13.86], [-6.01, -3.47, 15.65], [-4.0, -2.31, 17.43], [-6.01, -1.16, 18.14], [-4.0, -2.31, 19.94], [-6.01, -1.16, 20.65], [-6.01, -3.47, 22.44], [-4.0, -2.31, 24.22], [-6.01, -1.16, 24.93], [-4.0, -2.31, 26.73], [-6.01, -1.15, 27.42], [-6.02, -3.47, 29.18], [-3.99, -2.32, 30.71], [-5.86, -1.13, 31.58], [-6.01, 1.16, 6.61], [-8.01, 2.31, 6.97], [-8.01, -0.0, 8.88], [-6.01, 1.16, 10.65], [-8.01, 2.31, 11.35], [-6.01, 1.16, 13.15], [-8.01, 2.31, 13.86], [-8.01, 0.0, 15.65], [-6.01, 1.16, 17.43], [-8.01, 2.31, 18.14], [-6.01, 1.16, 19.94], [-8.01, 2.31, 20.65], [-8.01, 0.0, 22.44], [-6.01, 1.16, 24.22], [-8.01, 2.31, 24.93], [-6.01, 1.16, 26.73], [-8.01, 2.31, 27.45], [-8.0, -0.05, 29.24], [-5.99, 1.18, 31.08], [-8.02, 2.25, 31.35], [-2.0, 1.16, 6.61], [-4.01, 2.31, 6.97], [-4.0, -0.0, 8.88], [-2.0, 1.16, 10.65], [-4.0, 2.31, 11.35], [-2.0, 1.16, 13.15], [-4.0, 2.31, 13.86], [-4.0, 0.0, 15.65], [-2.0, 1.16, 17.43], [-4.0, 2.31, 18.14], [-2.0, 1.16, 19.94], [-4.0, 2.31, 20.65], [-4.0, 0.0, 22.44], [-2.0, 1.16, 24.22], [-4.0, 2.31, 24.93], [-2.0, 1.16, 26.73], [-4.0, 2.32, 27.45], [-4.0, 0.01, 29.19], [-2.05, 1.13, 31.28], [-4.04, 2.38, 31.43], [-4.01, 4.62, 6.61], [-6.01, 5.78, 6.97], [-6.01, 3.47, 8.88], [-4.0, 4.62, 10.65], [-6.01, 5.78, 11.35], [-4.0, 4.62, 13.15], [-6.01, 5.78, 13.86], [-6.01, 3.47, 15.65], [-4.0, 4.62, 17.43], [-6.01, 5.78, 18.14], [-4.0, 4.62, 19.94], [-6.01, 5.78, 20.65], [-6.01, 3.47, 22.44], [-4.0, 4.62, 24.22], [-6.01, 5.78, 24.93], [-4.0, 4.62, 26.73], [-6.0, 5.77, 27.42], [-6.01, 3.5, 29.22], [-4.03, 4.69, 31.25], [-6.08, 5.89, 31.55], [-8.01, 4.62, 6.61], [-8.01, -4.62, 6.97], [-0.0, -0.0, 8.88], [-8.01, 4.62, 10.65], [-8.01, -4.62, 11.35], [-8.01, 4.62, 13.15], [-8.01, -4.62, 13.86], [0.0, 0.0, 15.65], [-8.01, 4.62, 17.43], [-8.01, -4.62, 18.14], [-8.01, 4.62, 19.94], [-8.01, -4.62, 20.65], [0.0, 0.0, 22.44], [-8.01, 4.62, 24.22], [-8.01, -4.62, 24.93], [-8.01, 4.62, 26.73], [-8.02, -4.63, 27.46], [-0.05, -0.03, 29.24], [-8.02, 4.59, 31.27], [-8.03, -4.66, 31.49], [-8.01, -2.31, 6.61], [-2.0, 5.78, 6.97], [-2.0, 3.47, 8.88], [-8.01, -2.31, 10.65], [-2.0, 5.78, 11.35], [-8.01, -2.31, 13.15], [-2.0, 5.78, 13.86], [-2.0, 3.47, 15.65], [-8.01, -2.31, 17.43], [-2.0, 5.78, 18.14], [-8.01, -2.31, 19.94], [-2.0, 5.78, 20.65], [-2.0, 3.47, 22.44], [-8.01, -2.31, 24.22], [-2.0, 5.78, 24.93], [-8.01, -2.31, 26.73], [-1.99, 5.77, 27.44], [-1.99, 3.51, 29.27], [-7.91, -2.35, 31.12], [-1.91, 5.73, 31.69], [-2.0, 8.09, 6.61], [-2.0, -1.16, 6.97], [-4.0, 6.93, 8.88], [-2.0, 8.09, 10.65], [-2.0, -1.16, 11.35], [-2.0, 8.09, 13.15], [-2.0, -1.16, 13.86], [-4.0, 6.93, 15.65], [-2.0, 8.09, 17.43], [-2.0, -1.16, 18.14], [-2.0, 8.09, 19.94], [-2.0, -1.16, 20.65], [-4.0, 6.93, 22.44], [-2.0, 8.09, 24.22], [-2.0, -1.16, 24.93], [-2.0, 8.09, 26.73], [-2.0, -1.16, 27.42], [-3.96, 6.92, 29.21], [-2.01, 8.06, 31.05], [-2.07, -1.28, 31.66], [-1.42, 1.22, 50.93], [-9.33, 3.96, 50.91], [-8.16, -5.46, 50.96], [-7.74, -4.25, 50.99], [-6.11, 0.48, 49.98], [-7.2, 5.41, 50.16], [-3.72, -0.71, 49.14], [-4.14, -1.94, 49.18], [-5.3, 7.5, 49.21], [-5.41, -2.17, 49.23], [-1.0, 2.47, 47.96], [-6.9, -5.19, 47.96], [-8.16, -5.42, 47.96], [-0.57, 0.28, 47.92], [-7.15, -2.53, 47.08], [-8.15, 2.69, 46.98], [-4.53, -3.21, 46.03], [-4.15, -1.96, 46.0], [-2.89, -1.67, 46.0], [-5.04, -1.02, 46.0], [-8.12, -5.37, 44.95], [-1.38, 1.27, 44.94], [-9.24, 4.09, 44.94], [-7.75, -4.13, 44.92], [-6.14, 0.38, 43.94], [-7.14, 5.58, 43.91], [-3.75, -0.66, 42.94], [-4.12, -1.9, 42.91], [-5.24, 7.56, 42.91], [-5.38, -2.19, 42.92], [-1.04, 2.45, 41.86], [-6.9, -5.14, 41.85], [-8.16, -5.43, 41.86], [-0.53, 0.26, 41.83], [-7.14, -2.51, 40.86], [-8.14, 2.69, 40.82], [-4.53, -3.21, 39.85], [-4.15, -1.96, 39.82], [-2.89, -1.67, 39.83], [-5.04, -1.02, 39.82], [-1.38, 1.27, 38.76], [-9.24, 4.09, 38.77], [-8.12, -5.37, 38.77], [-7.74, -4.14, 38.73], [-6.13, 0.38, 37.76], [-7.14, 5.61, 37.73], [-3.71, -0.67, 36.7], [-4.13, -1.9, 36.72], [-5.28, 7.54, 36.78], [-5.39, -2.14, 36.72], [-8.19, -5.37, 35.61], [-1.04, 2.52, 35.53], [-6.93, -5.11, 35.65], [-0.58, 0.34, 35.61], [-7.21, -2.44, 34.64], [-8.13, 2.76, 34.76], [-4.48, -3.28, 33.8], [-4.13, -2.05, 33.69], [-2.87, -1.72, 33.7], [-5.02, -1.11, 33.59], [-6.43, 2.96, 50.93], [-4.32, 2.22, 50.91], [-5.16, 3.21, 50.96], [-4.74, 4.42, 50.99], [-3.11, 9.15, 49.98], [-2.2, 3.68, 50.16], [-8.73, 1.03, 49.14], [-9.15, -0.2, 49.18], [-8.3, -1.16, 49.21], [-2.4, 6.5, 49.23], [-6.01, 4.21, 47.96], [-3.89, 3.48, 47.96], [-5.15, 3.24, 47.96], [-5.58, 2.02, 47.92], [-4.14, 6.14, 47.08], [-3.14, 0.95, 46.98], [-1.53, 5.46, 46.03], [-9.16, -0.23, 46.0], [-7.9, 0.06, 46.0], [-2.04, 7.65, 46.0], [-5.12, 3.3, 44.95], [-6.38, 3.01, 44.94], [-4.23, 2.36, 44.94], [-4.74, 4.54, 44.92], [-3.13, 9.05, 43.94], [-2.13, 3.85, 43.91], [-8.75, 1.08, 42.94], [-9.13, -0.17, 42.91], [-8.24, -1.11, 42.91], [-2.38, 6.47, 42.92], [-6.04, 4.18, 41.86], [-3.9, 3.53, 41.85], [-5.15, 3.24, 41.86], [-5.53, 2.0, 41.83], [-4.14, 6.16, 40.86], [-3.14, 0.96, 40.82], [-1.53, 5.46, 39.85], [-9.16, -0.23, 39.82], [-7.9, 0.06, 39.83], [-2.04, 7.65, 39.82], [-6.38, 3.01, 38.76], [-4.23, 2.36, 38.77], [-5.12, 3.3, 38.77], [-4.74, 4.53, 38.73], [-3.13, 9.05, 37.75], [-2.13, 3.84, 37.74], [-8.7, 1.04, 36.95], [-9.12, -0.18, 36.88], [-8.28, -1.15, 36.82], [-2.38, 6.5, 36.91], [-5.12, 3.24, 35.64], [-5.95, 4.22, 35.68], [-3.85, 3.46, 35.59], [-5.56, 2.03, 35.6], [-4.09, 6.17, 34.73], [-3.16, 0.91, 34.61], [-1.61, 5.73, 33.75], [-9.16, -0.01, 34.07], [-7.89, 0.17, 34.1], [-1.98, 7.85, 34.35]], "largest_force_eV_per_A": 0.059}, "run_times": ["structure search with the learned potential PET-MAD and D3 (260 atoms): 782 s on 16 vCPUs (AMD EPYC).", "r²SCAN+rVV10 potentials and edges of a bulk crystal in our DFT code, 2 runs (5 to 20 atoms): 6 s each on 16 vCPUs (AMD EPYC).", "HSE06 band edges of a bulk crystal in our DFT code, 2 runs (5 to 20 atoms): 8 s each on 16 vCPUs (AMD EPYC).", "r²SCAN+rVV10 relaxation of a slab in our DFT code, 3 runs (120 to 260 atoms): 231 to 1,616 s each on 16 vCPUs (Intel Xeon).", "r²SCAN+rVV10 single point of a slab in our DFT code, 3 runs (120 to 260 atoms): 68 to 266 s each on 16 vCPUs (AMD EPYC, Intel Xeon)."]}